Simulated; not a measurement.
{"material": "P6/mmm YGa₂(0001) on R-3m BaTiF₆(11-20)", "family": "metals on semiconductors and insulators", "design": {"substrate": "BaTiF6", "film": "YGa2", "fit": 1}, "method": "One abrupt interface between two stoichiometric slabs in vacuum, at 0 K, with the film strained to the substrate. Indices are on the axes of each space group's standard setting. Each crystal was relaxed beforehand in r²SCAN+rVV10 in VASP. The learned potential PET-MAD ranked its faces and endings, and with D3 chose the arrangement, and but for magnetic metals and some other magnets set the film's thinning and inner displacements and each slab's far face, which DFT holds as they are. r²SCAN+rVV10 in our DFT code (PAW, 480 eV, dipole correction) relaxed up to 6 Å on each side of the interface, and the same atoms of each slab alone, for up to three pairs of endings. The values are those of the pair with the highest work of separation less the cost of its two cuts, which is the potential's less what the bare slabs gain in DFT. Band edges are those of the unstrained bulk crystals in HSE06, plus any spin–orbit shift from r²SCAN in VASP, lined up by the atoms' potentials in each slab's middle, and followed to the interface along any field there.", "check_against_measurements": {"summary": "The barriers were compared with published measurements on 249 pairs, whatever face was measured and with a pair's two barriers related by its measured gap, and were 0.45 eV off for electrons and 0.53 for holes (root mean square), with the largest misses on wide gaps. Their differences between two substrates under one metal beat predicting none, though for electrons only narrowly without the gaps of over 5 eV, but those between two metals on one substrate didn't: they were 0.44 eV off against 0.38, though 70% of those measured at 0.2 eV or more had the right sign. The works were compared with those of 62 pairs, mostly from liquid drops on ceramics or glass and then raised by 28% (the median by which the solid metals' calculated surface energies exceed their liquids' measured surface tensions), and were 0.76 J/m² too high on average, most of all on nitrides, SiC and diamond, and their differences were worse than predicting none (1.04 against 0.54 J/m²). The dipole is unchecked. Where two metals' barriers were calculated to differ by 0.65 eV or more, the measured difference was typically a third of that, so a ranking of metals is the calculation's, and may not hold in real contacts. The 25 electron barriers that were calculated at 0.6 eV or less, with 1.5 eV or more for holes, were 0.5 eV too low on average. About a fifth of the library was added after this comparison: most of its magnets, ordered alloys and semimetals, every crystal of over 24 atoms, and those with Pr, Nd or a noble gas. Eleven electron barriers with those metals, seven of them Cr's, were then 0.77 eV off, or 0.43 without Cr on BN, which was 2.2 eV too low. Three more were stopped unfinished.", "properties": {"electron barrier": {"bar": "missed, with an error in a change of substrate of 0.63 eV, against a bar of 0.40 and 1.31 for predicting no change", "least_change_taken_as_resolved": "0.65 eV"}, "hole barrier": {"bar": "missed, with an error in a change of substrate of 0.80 eV, against a bar of 0.40 and 1.71 for predicting no change", "least_change_taken_as_resolved": "0.8 eV"}}, "failed": {"a barrier's change between two metals on one substrate": "an error of 0.44 eV, against a bar of 0.40 and 0.38 for predicting no change", "work of separation": "an error in a change of 1.04 J/m², against a bar of 0.45 and 0.54 for predicting no change"}}, "known_limit": "Against measurements of liquid metals on crystals with a gap, this method's works of separation did worse than predicting no change. They are those of ideal, clean faces, and can be many times the measured ones, above all on diamond, SiC and nitrides.", "warnings": ["Nothing tests how far the two crystals would react in time, or whether this interface could be grown. Other faces, endings or oxygen contents can give very different values."], "caution": "Some of these results are doubtful; see the notes after them.", "substrate": {"formula": "BaTiF6", "space_group": "R-3m", "lattice_lengths_A": [7.346, 7.346, 7.177], "face": "(11-20)", "cells_in_the_ending": 1, "outer_planes_before_relaxing": "F₂, BaTiF₂ at 1.3 Å, F₂ at 2.6 Å", "on_the_relaxed_bare_face": "each element's outermost atom lies at a depth of 0.0 Å for F, 1.2 Å for Ti and 1.4 Å for Ba", "hse06_gap_eV": 6.64, "r2scan_rvv10_gap_without_spin_orbit_coupling_eV": 4.98, "spin_orbit_coupling_included": true, "bare_ionisation_energy_eV": 10.69, "bare_electron_affinity_eV": 4.05}, "film": {"formula": "YGa2", "space_group": "P6/mmm", "lattice_lengths_A": [4.164, 4.164, 4.111], "face": "(0001)", "cells_in_the_ending": 1, "outer_planes_before_relaxing": "Y, Ga₂ at 2.1 Å", "on_the_relaxed_bare_face": "each element's outermost atom lies at a depth of 0.0 Å for Y and 1.7 Å for Ga", "note": "The lattice lengths are the unstrained crystal's, and the bare levels the strained film's.", "bare_work_function_eV": 3.54}, "fit": "6 cells of YGa₂(0001) on 3 of BaTiF₆(11-20), with [1-100] along [0001], in 91.3 Å² and 174 atoms; the film is strained by +1.9% and −0.5% in the plane and −0.7% along its normal", "values": {"electron_barrier_eV": 0.44, "hole_barrier_eV": 6.2, "work_of_separation_J_per_m2": 1.52, "shortest_distance_across_A": 2.15, "interface_dipole_eV": -0.95}, "standard_errors": {"electron_barrier_eV": 0.2, "hole_barrier_eV": 0.2, "interface_dipole_eV": 0.2}, "definitions": {"electron_barrier_eV": "The substrate's conduction edge less the Fermi level.", "hole_barrier_eV": "The Fermi level less the substrate's valence edge.", "work_of_separation_J_per_m2": "The energy to part the interface into two relaxed slabs, with the film still strained.", "shortest_distance_across_A": "The shortest distance between an atom of the substrate and one of the film.", "interface_dipole_eV": "How far joining raises the film's levels against the substrate's, from where a common vacuum level puts them.", "standard_errors": "Rough allowances for tied endings, a field in a slab, charge in r²SCAN's bands or a semimetal's gap on the k-mesh. They aren't statistical, and leave out the method's own error."}, "search": ["the learned potential PET-MAD, with D3's dispersion, relaxed 32 placings of 2 pairs of endings, and has a work of separation of 1.66 J/m² for this one", "BaTiF₆ ends, before relaxing and in one cell of its face, in F₂, BaTiF₂ at 1.3 Å, F₂ at 2.6 Å", "YGa₂ ends, before relaxing and in one cell of its face, in Y, Ga₂ at 2.1 Å"], "other_endings": ["in the same DFT with YGa₂ ending in Ga₂, Y at 2.1 Å, which ranks 1.22 J/m² behind: electron barrier 0.63 eV, hole barrier 6.01 eV, dipole −0.41 eV and work of separation 0.30 J/m², with a bare work function of 4.27 eV for YGa₂ and Ga–F nearest across (its joined cell's furthest atom, of Ga, moved 0.54 Å; less sure, for charge in r²SCAN's own bands)"], "bonding": "shortest distance across 2.15 Å (Y–F, the film's atom first); contacts within 1.17 times their covalent radii and 0.7 Å of both atoms' shortest: Y–F 12.0 per nm² at 2.15–2.82 Å", "structure": {"cell_A": [[3.526, 6.251, 0.0], [-11.082, 6.251, 0.0], [0.0, 0.0, 43.2]], "symbols": "F F Ba Ti F F F F F F Ba Ti F F F F F F Ba Ti F F F F F F Ba Ti F F F F F F Ba Ti F F F F F F Ba Ti F F F F F F Ba Ti F F F F F F Ba Ti F F F F F F Ba Ti F F F F F F Ba Ti F F F F F F Ba Ti F F F F F F Ba Ti F F F F F F Ba Ti F F F F F F Ba Ti F F F F F F Ba Ti F F F F Ga Ga Y Ga Ga Y Ga Ga Y Ga Ga Y Ga Ga Y Ga Ga Y Ga Ga Y Ga Ga Y Ga Ga Y Ga Ga Y Ga Ga Y Ga Ga Y Ga Ga Y Ga Ga Y Ga Ga Y Ga Ga Y Ga Ga Y Ga Ga Y", "substrate_atoms": 120, "positions_from_the_learned_potential_A": [[-6.82, 3.91, 6.93], [-5.6, 8.59, 6.94], [-11.08, 6.25, 8.34], [-4.45, 9.38, 8.12], [-3.58, 7.69, 8.13], [-5.31, 11.06, 8.14], [-5.6, 8.74, 9.5], [-3.29, 10.01, 9.5], [-2.58, 6.87, 10.64], [-9.85, 5.63, 10.64], [-6.88, 9.38, 11.93], [-8.65, 6.25, 11.93], [-7.9, 4.53, 11.93], [-4.52, 7.97, 11.93], [-9.85, 5.63, 13.22], [-2.57, 6.87, 13.22], [-3.24, 9.99, 14.31], [-5.66, 8.76, 14.31], [-7.56, 12.5, 15.6], [-4.45, 9.38, 15.6], [-3.7, 7.66, 15.6], [-5.2, 11.1, 15.6], [-5.66, 8.76, 16.9], [-3.24, 9.99, 16.9], [-2.57, 6.87, 17.98], [-9.85, 5.63, 17.98], [-6.89, 9.36, 19.18], [-8.65, 6.24, 19.23], [-7.87, 4.55, 19.33], [-4.59, 7.94, 19.31], [-6.34, 11.78, 20.53], [-2.6, 7.02, 20.54], [-3.18, 9.85, 21.75], [-5.69, 8.57, 21.82], [-6.19, 6.09, 22.75], [-4.43, 9.25, 23.01], [-3.76, 7.45, 23.21], [-5.11, 11.06, 23.11], [-5.56, 8.73, 24.58], [-3.23, 9.88, 24.47], [-8.17, 10.16, 6.93], [0.61, 2.34, 6.94], [-1.34, 6.25, 8.34], [-9.32, 9.38, 8.12], [-8.45, 7.69, 8.13], [0.9, 4.81, 8.14], [0.62, 2.49, 9.5], [-8.16, 10.01, 9.5], [-7.45, 6.87, 10.64], [-0.11, 5.63, 10.64], [-0.67, 3.13, 11.93], [1.09, 6.25, 11.93], [1.84, 4.53, 11.93], [-9.39, 7.97, 11.93], [-0.12, 5.63, 13.22], [-7.44, 6.87, 13.22], [-8.11, 9.99, 14.31], [0.56, 2.51, 14.31], [-1.34, 6.25, 15.6], [-9.32, 9.38, 15.6], [-8.57, 7.66, 15.6], [1.02, 4.84, 15.6], [0.56, 2.51, 16.9], [-8.11, 9.99, 16.9], [-7.44, 6.87, 17.98], [-0.12, 5.63, 17.98], [-0.67, 3.12, 19.12], [1.09, 6.24, 19.24], [1.92, 4.58, 19.36], [-9.44, 7.94, 19.37], [-0.09, 5.48, 20.54], [-7.54, 6.86, 20.65], [-7.89, 9.96, 22.02], [0.81, 2.44, 22.29], [-10.98, 6.29, 22.69], [-9.05, 9.56, 23.43], [-8.18, 7.75, 24.03], [1.15, 5.01, 23.24], [1.17, 2.91, 25.18], [-7.84, 10.67, 24.65], [-1.96, 3.91, 6.93], [-0.74, 8.59, 6.94], [-6.21, 6.25, 8.34], [-3.1, 3.13, 8.12], [-2.24, 1.44, 8.13], [-3.97, 4.81, 8.14], [-4.25, 2.49, 9.5], [-1.95, 3.76, 9.5], [2.29, 6.87, 10.64], [-4.98, 5.63, 10.64], [-2.02, 9.38, 11.93], [-3.78, 6.25, 11.93], [-3.03, 4.53, 11.93], [0.35, 7.97, 11.93], [-4.98, 5.63, 13.22], [2.3, 6.87, 13.22], [-1.9, 3.74, 14.31], [-4.31, 2.51, 14.31], [-6.21, 6.25, 15.6], [-3.11, 3.13, 15.6], [-2.36, 1.41, 15.6], [-3.85, 4.84, 15.6], [-4.31, 2.51, 16.9], [-1.9, 3.74, 16.9], [2.3, 6.87, 17.98], [-4.98, 5.63, 17.98], [-5.55, 3.14, 19.13], [-3.78, 6.27, 19.23], [-2.95, 4.58, 19.38], [0.27, 7.92, 19.38], [-4.91, 5.57, 20.61], [2.23, 6.96, 20.62], [-2.02, 3.67, 22.44], [-0.82, 8.65, 22.65], [-1.44, 6.09, 22.65], [-3.02, 2.87, 23.91], [-1.29, 2.01, 24.41], [-4.15, 4.7, 24.0], [-0.08, 7.28, 24.55], [-1.86, 4.5, 24.99], [-3.03, 3.24, 36.27], [-5.46, 3.25, 36.27], [-0.67, 7.42, 34.48], [-3.03, 3.24, 32.44], [-5.45, 3.26, 32.45], [-0.73, 7.43, 30.48], [-3.02, 3.23, 28.55], [-5.53, 3.26, 28.47], [-0.53, 7.5, 26.66], [-6.72, 5.32, 36.27], [-9.15, 5.34, 36.27], [-4.37, 9.5, 34.48], [-6.72, 5.33, 32.44], [-9.15, 5.34, 32.45], [-4.35, 9.51, 30.42], [-6.65, 5.42, 27.82], [-9.08, 5.32, 28.51], [-4.42, 9.52, 26.38], [-3.11, 7.41, 36.27], [-5.54, 7.42, 36.27], [-4.28, 5.33, 34.48], [-3.11, 7.41, 32.44], [-5.54, 7.42, 32.45], [-4.35, 5.36, 30.42], [-3.18, 7.33, 27.89], [-5.54, 7.44, 28.59], [-3.92, 4.84, 26.24], [-10.42, 7.41, 36.27], [-1.76, 1.17, 36.27], [-8.06, 11.58, 34.48], [-10.41, 7.41, 32.44], [-1.76, 1.17, 32.45], [-8.01, 11.57, 30.49], [-10.42, 7.41, 28.36], [-1.77, 1.12, 28.66], [3.0, 5.34, 26.65], [-6.81, 9.49, 36.27], [-9.24, 9.5, 36.27], [-7.98, 7.42, 34.48], [-6.8, 9.49, 32.44], [-9.23, 9.51, 32.45], [-7.93, 7.37, 30.44], [-6.83, 9.47, 28.16], [-9.23, 9.5, 28.72], [-8.28, 7.59, 26.36], [0.58, 5.32, 36.27], [-1.85, 5.34, 36.27], [-0.59, 3.25, 34.48], [0.58, 5.33, 32.44], [-1.84, 5.34, 32.45], [-0.59, 3.26, 30.51], [0.54, 5.25, 28.22], [-1.87, 5.36, 28.65], [-0.76, 3.08, 26.45]], "relaxed_positions_A": [[-6.82, 3.91, 6.93], [-5.6, 8.59, 6.94], [-11.08, 6.25, 8.34], [-4.45, 9.38, 8.12], [-3.58, 7.69, 8.13], [-5.31, 11.06, 8.14], [-5.6, 8.74, 9.5], [-3.29, 10.01, 9.5], [-2.58, 6.87, 10.64], [-9.85, 5.63, 10.64], [-6.88, 9.38, 11.93], [-8.65, 6.25, 11.93], [-7.9, 4.53, 11.93], [-4.52, 7.97, 11.93], [-9.85, 5.63, 13.22], [-2.57, 6.87, 13.22], [-3.24, 9.99, 14.31], [-5.66, 8.76, 14.31], [-7.56, 12.5, 15.6], [-4.45, 9.38, 15.6], [-3.7, 7.66, 15.6], [-5.2, 11.1, 15.6], [-5.66, 8.76, 16.9], [-3.24, 9.99, 16.9], [-2.57, 6.87, 17.98], [-9.85, 5.63, 17.98], [-6.9, 9.36, 19.24], [-8.65, 6.23, 19.25], [-7.85, 4.53, 19.33], [-4.6, 7.97, 19.3], [-6.36, 11.74, 20.53], [-2.58, 7.08, 20.55], [-3.16, 9.9, 21.73], [-5.69, 8.6, 21.76], [-6.2, 6.12, 22.79], [-4.45, 9.28, 22.95], [-3.78, 7.47, 23.17], [-5.12, 11.12, 23.07], [-5.6, 8.75, 24.51], [-3.28, 9.87, 24.43], [-8.17, 10.16, 6.93], [0.61, 2.34, 6.94], [-1.34, 6.25, 8.34], [-9.32, 9.38, 8.12], [-8.45, 7.69, 8.13], [0.9, 4.81, 8.14], [0.62, 2.49, 9.5], [-8.16, 10.01, 9.5], [-7.45, 6.87, 10.64], [-0.11, 5.63, 10.64], [-0.67, 3.13, 11.93], [1.09, 6.25, 11.93], [1.84, 4.53, 11.93], [-9.39, 7.97, 11.93], [-0.12, 5.63, 13.22], [-7.44, 6.87, 13.22], [-8.11, 9.99, 14.31], [0.56, 2.51, 14.31], [-1.34, 6.25, 15.6], [-9.32, 9.38, 15.6], [-8.57, 7.66, 15.6], [1.02, 4.84, 15.6], [0.56, 2.51, 16.9], [-8.11, 9.99, 16.9], [-7.44, 6.87, 17.98], [-0.12, 5.63, 17.98], [-0.67, 3.13, 19.21], [1.08, 6.25, 19.27], [1.9, 4.56, 19.39], [-9.46, 7.95, 19.39], [-0.14, 5.5, 20.57], [-7.56, 6.87, 20.7], [-7.89, 9.96, 21.97], [0.76, 2.56, 22.2], [-10.9, 6.37, 22.65], [-9.09, 9.67, 23.34], [-8.32, 7.78, 24.01], [1.17, 5.14, 23.17], [1.17, 3.16, 25.09], [-7.77, 10.76, 24.52], [-1.96, 3.91, 6.93], [-0.74, 8.59, 6.94], [-6.21, 6.25, 8.34], [-3.1, 3.13, 8.12], [-2.24, 1.44, 8.13], [-3.97, 4.81, 8.14], [-4.25, 2.49, 9.5], [-1.95, 3.76, 9.5], [2.29, 6.87, 10.64], [-4.98, 5.63, 10.64], [-2.02, 9.38, 11.93], [-3.78, 6.25, 11.93], [-3.03, 4.53, 11.93], [0.35, 7.97, 11.93], [-4.98, 5.63, 13.22], [2.3, 6.87, 13.22], [-1.9, 3.74, 14.31], [-4.31, 2.51, 14.31], [-6.21, 6.25, 15.6], [-3.11, 3.13, 15.6], [-2.36, 1.41, 15.6], [-3.85, 4.84, 15.6], [-4.31, 2.51, 16.9], [-1.9, 3.74, 16.9], [2.3, 6.87, 17.98], [-4.98, 5.63, 17.98], [-5.53, 3.16, 19.21], [-3.78, 6.28, 19.25], [-2.94, 4.59, 19.42], [0.28, 7.96, 19.39], [-4.91, 5.59, 20.66], [2.25, 7.0, 20.65], [-1.98, 3.66, 22.43], [-0.8, 8.66, 22.59], [-1.52, 6.1, 22.65], [-3.04, 2.87, 23.85], [-1.33, 2.04, 24.43], [-4.09, 4.72, 23.91], [-0.1, 7.29, 24.5], [-1.86, 4.55, 25.0], [-3.04, 3.17, 36.22], [-5.47, 3.18, 36.22], [-0.68, 7.35, 34.43], [-3.03, 3.17, 32.39], [-5.46, 3.19, 32.4], [-0.71, 7.38, 30.43], [-3.01, 3.18, 28.42], [-5.51, 3.21, 28.41], [-0.56, 7.44, 26.6], [-6.73, 5.25, 36.22], [-9.16, 5.27, 36.22], [-4.37, 9.43, 34.43], [-6.73, 5.26, 32.39], [-9.16, 5.27, 32.4], [-4.36, 9.43, 30.35], [-6.67, 5.33, 27.79], [-9.09, 5.27, 28.42], [-4.42, 9.41, 26.34], [-3.12, 7.34, 36.22], [-5.55, 7.35, 36.22], [-4.29, 5.26, 34.43], [-3.12, 7.34, 32.39], [-5.55, 7.35, 32.4], [-4.33, 5.26, 30.39], [-3.16, 7.28, 27.94], [-5.55, 7.34, 28.54], [-3.96, 4.85, 26.18], [-10.43, 7.34, 36.22], [-1.77, 1.1, 36.22], [-8.07, 11.51, 34.43], [-10.42, 7.34, 32.39], [-1.77, 1.1, 32.4], [-8.04, 11.5, 30.41], [-10.43, 7.34, 28.14], [-1.76, 1.08, 28.59], [2.96, 5.19, 26.58], [-6.82, 9.42, 36.22], [-9.24, 9.43, 36.22], [-7.98, 7.35, 34.43], [-6.81, 9.42, 32.39], [-9.24, 9.44, 32.4], [-7.96, 7.32, 30.38], [-6.82, 9.41, 28.16], [-9.26, 9.43, 28.65], [-8.16, 7.55, 26.3], [0.57, 5.25, 36.22], [-1.86, 5.27, 36.22], [-0.6, 3.18, 34.43], [0.58, 5.26, 32.39], [-1.85, 5.27, 32.4], [-0.6, 3.18, 30.45], [0.54, 5.22, 28.19], [-1.86, 5.3, 28.64], [-0.72, 3.13, 26.42]], "largest_force_eV_per_A": 0.04}, "notes_on_the_results": {"warnings": ["Alone, the slab of BaTiF₆ carries a field, by which its bare levels were moved 0.12 eV.", "The Fermi level has reached r²SCAN's own conduction band, whose carriers hold it back, so the barriers are less sure. The edges are read just behind the relaxed atoms.", "The joined cell has rearranged, moving an atom of F in BaTiF₆ by 1.9 Å, and another search could end elsewhere."]}, "run_times": ["structure search with the learned potential PET-MAD and D3 (174 atoms): 581 s on 16 vCPUs (AMD EPYC).", "r²SCAN+rVV10 potentials and edges of a bulk crystal in our DFT code (8 atoms): 5 s on 16 vCPUs (AMD EPYC).", "HSE06 band edges of a bulk crystal in our DFT code (8 atoms): 7 s on 16 vCPUs (AMD EPYC).", "r²SCAN+rVV10 relaxation of a slab in our DFT code, 2 runs (120 to 174 atoms): 174 to 1,064 s each on 16 vCPUs (AMD EPYC, Intel Xeon).", "r²SCAN+rVV10 single point of a slab in our DFT code (174 atoms): 575 s on 60 vCPUs (Intel Xeon).", "r²SCAN+rVV10 single point of a slab in our DFT code (120 atoms): 264 s on 16 vCPUs (AMD EPYC).", "r²SCAN+rVV10 relaxation of a slab in our DFT code, 3 runs (54 to 174 atoms): 240 to 3,154 s each on 16 vCPUs (AMD EPYC, Intel Xeon).", "r²SCAN+rVV10 single point of a slab in our DFT code, 2 runs (54 atoms): 288 to 447 s each on 16 vCPUs (AMD EPYC).", "r²SCAN+rVV10 single point of a slab in our DFT code (174 atoms): 2,039 s on 60 vCPUs (Intel Xeon)."]}